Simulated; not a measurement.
{"formula": "SrInAsO", "space_group": "P6_3mc", "property": "lattice thermal conductivity", "of": {"temperature_K": 300}, "method": {"name": "the phonons' Boltzmann equation with three-phonon, four-phonon and isotope scattering, and wave-like tunnelling between branches, on forces from r²SCAN", "program": "The DFT code, phono3py 4.13 and FourPhonon 1.3, with our own scripts for the force constants", "known_error": "In our test of r²SCAN near 300 K on 44 crystals that are bonded in three dimensions, it lay typically 13% above single crystals' measured values and 50% above polycrystals', and one in ten was off by a factor of 2."}, "notes": ["The crystal is taken as perfectly ordered, and any mixing of its elements on one kind of site, as in a solid solution, would usually lower the conductivity, and greatly if their masses differ widely.", "The conductivity is a mean over directions, for the perfect lattice as it is at 0 K, whether or not that survives to this temperature.", "The force constants were fitted to the forces in 108 randomly displaced supercells, with Born charges found by perturbation theory with r²SCAN.", "The strongest bonds set the cubic forces' share, which says little of a loosely held atom.", "The carriers' medians are weighted by the heat that each mode carries, and that of the free path needn't be the product of the other two. These medians follow whichever modes still carry the heat, so more scattering can raise them.", "Branches are counted from the lowest at each wavevector.", "The phonons' mesh has 1,445 wavevectors, and a listed mode's share of the heat is that of all its equivalent wavevectors together. The modes nearest Γ also stand for the longer waves that the mesh misses, so their shares, and those of the lowest frequencies, depend on the mesh.", "Tunnelling between branches is in the conductivity, and is left out of the shares of the heat and of the medians.", "The grains' walls are taken to scatter every phonon. The values by axis within one grain include tunnelling.", "Wavevectors q are in the reciprocal axes of the conventional cell.", "The remaining notes are on the crystal's structure and ground state.", "The gap of an oxide of Zn, Cd, In or tetravalent Sn in r²SCAN is often half the real one."], "caution": "Some of these results are doubtful; see the notes after them.", "values": {"conductivity_W_per_m_K": 5.1, "conductivity_by_axis_W_per_m_K": {"a": 5.8, "b": 5.8, "c": 3.6}, "isotopically_pure_conductivity_W_per_m_K": 5.1, "conductivity_in_100_nm_grains_W_per_m_K": 3.4, "conductivity_by_axis_within_one_100_nm_grain_W_per_m_K": {"a": 4.0, "b": 4.0, "c": 2.2}, "frequency_below_which_heat_is_carried_in_100_nm_grains_cm-1": {"50%": 65, "90%": 135}, "percent_of_heat_by_the_lowest_three_branches_in_100_nm_grains": 45, "lattice_thermal_diffusivity_mm2_per_s": 3.1, "isochoric_heat_capacity_MJ_per_m3_K": 1.64, "heat_carriers": {"median_free_path_nm": 26, "median_speed_km_per_s": 2.1, "median_lifetime_ps": 12, "percent_of_heat_capacity_that_carries_half_the_heat": 2.3}, "frequency_below_which_heat_is_carried_cm-1": {"50%": 53, "90%": 121}, "percent_of_heat_by_frequency_cm-1": {"0 to 20": 12, "20 to 40": 25, "40 to 60": 19, "60 to 80": 17, "80 to 100": 9, "100 to 120": 7, "120 to 140": 4, "140 to 160": 1, "160 to 180": 0, "180 to 200": 0, "over 200": 5}, "percent_of_heat_by_branch": {"1": 17, "2": 20, "3": 21, "4": 6, "5": 8, "6": 5, "7 to 24": 23}, "modes_that_carry_the_most_heat": [{"branch": 3, "at": "q = (1/17, 0, 0)", "equivalent_wavevectors": 6, "frequency_cm-1": 25, "speed_km_per_s": 4.5, "lifetime_ps": 94, "percent_of_heat": 6.2}, {"branch": 1, "at": "q = (1/17, 0, 1/5)", "equivalent_wavevectors": 12, "frequency_cm-1": 17, "speed_km_per_s": 2.2, "lifetime_ps": 140, "percent_of_heat": 4.2}, {"branch": 2, "at": "q = (1/17, 0, 0)", "equivalent_wavevectors": 6, "frequency_cm-1": 14, "speed_km_per_s": 2.5, "lifetime_ps": 210, "percent_of_heat": 4.1}, {"branch": 3, "at": "q = (1/17, 0, 1/5)", "equivalent_wavevectors": 12, "frequency_cm-1": 32, "speed_km_per_s": 4.3, "lifetime_ps": 26, "percent_of_heat": 2.8}, {"branch": 3, "at": "q = (0, 0, 1/5)", "equivalent_wavevectors": 2, "frequency_cm-1": 21, "speed_km_per_s": 3.8, "lifetime_ps": 120, "percent_of_heat": 2.0}, {"branch": 2, "at": "q = (1/17, 0, 1/5)", "equivalent_wavevectors": 12, "frequency_cm-1": 19, "speed_km_per_s": 2.4, "lifetime_ps": 54, "percent_of_heat": 1.7}, {"branch": 3, "at": "q = (1/17, 1/17, 0)", "equivalent_wavevectors": 6, "frequency_cm-1": 42, "speed_km_per_s": 4.2, "lifetime_ps": 29, "percent_of_heat": 1.3}, {"branch": 1, "at": "q = (1/17, 0, 0)", "equivalent_wavevectors": 6, "frequency_cm-1": 13, "speed_km_per_s": 2.4, "lifetime_ps": 65, "percent_of_heat": 1.2}], "heat_capacity_weighted_anharmonic_linewidth_percent_of_frequency": 1.6, "cubic_forces_at_classical_thermal_displacements_percent_of_harmonic": 20, "four_phonon_percent_of_heat_carrying_phonons_scattering": 10, "tunnelling_percent_of_conductivity": 1}, "structure": {"cell": {"a": 4.184, "c": 12.24}, "sites": [["Sr", "2b", "1/3", "2/3", 0], ["In", "2a", 0, 0, 0.224], ["As", "2b", "1/3", "2/3", 0.3059], ["O", "2a", 0, 0, 0.0539]], "relaxed_in": "r²SCAN", "starting_structure": "a guess, made by putting other elements into another crystal's structure, and relaxing or resizing it with learned potentials"}, "ground_state": {"method": "r²SCAN", "program": "dft", "energy_above_hull_meV_per_atom": 1, "magnetic_order": "none"}, "notes_on_the_results": {"notes": ["The conductivity would be 13% higher without four-phonon scattering, and 4% lower in the relaxation-time approximation.", "Our own correction for the longest sound waves, which phono3py's mesh samples poorly, gives 10% of the conductivity.", "By the fitted force constants, the lowest optical mode at Γ is 48 cm⁻¹, moving the atoms mostly perpendicular to c, with 53% of its kinetic energy on In, 30% on As and 14% on Sr; and the lowest mode of the waves that double the cell, at A, is 30 cm⁻¹, moving the atoms mostly perpendicular to c, with 42% of its kinetic energy on In, 27% on Sr and 26% on As. Under 40 cm⁻¹ the fit can be off by tens of cm⁻¹, and can hide a weak instability. A mode can be low because its atoms are heavy, so these shares needn't show which atom is held most loosely.", "A separate calculation of its harmonic spectrum, by frozen waves, found no imaginary mode at its own wavevectors."]}, "run_times": {"this_property": ["Drawing of randomly displaced supercells: 1 s on 4 vCPUs (AMD EPYC).", "r²SCAN single point, 86 runs: from 9 s (40 atoms, 8 k-points) to 33 s (40 atoms, 24 k-points) on 16 vCPUs, summing to 18 min.", "r²SCAN single point, 26 runs: from 20 s (24 atoms, 16 k-points) to 25 s (24 atoms, 18 k-points) on 4 vCPUs (AMD EPYC), summing to 10 min.", "r²SCAN DFPT permittivity and Born charges with their ground state (8 atoms, 192 k-points, 845-point k-mesh for the density and further k-points of its own for the field's response): 63 s on 16 vCPUs (AMD EPYC).", "phono3py and FourPhonon, phonon Boltzmann transport with three-phonon scattering and randomly sampled four-phonon processes, after a fit of force constants to given forces (8 atoms, 1,445 three-phonon q-points): 3.1 min on 16 vCPUs (AMD EPYC).", "Together these used 6.6 vCPU-hours."]}}